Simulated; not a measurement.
{"material": "Pn-3m Cu₂O(110) on Im-3 IrAs₃(110)", "family": "junctions of semiconductors and insulators", "design": {"substrate": "IrAs3", "film": "Cu2O", "fit": 1}, "method": "One abrupt interface between two stoichiometric slabs in vacuum, at 0 K, with the film strained to the substrate. Indices are on the axes of each space group's standard setting. Each crystal was relaxed beforehand in r²SCAN+rVV10 in VASP. The learned potential PET-MAD ranked its faces and endings, and with D3 chose the arrangement, and but for magnetic metals and some other magnets set the film's thinning and inner displacements and each slab's far face, which DFT holds as they are. r²SCAN+rVV10 in our DFT code (PAW, 480 eV, dipole correction) relaxed up to 6 Å on each side of the interface, and the same atoms of each slab alone, for up to three pairs of endings. The values are those of the pair with the highest work of separation less the cost of its two cuts, which is the potential's less what the bare slabs gain in DFT. Band edges are those of the unstrained bulk crystals in HSE06, plus any spin–orbit shift from r²SCAN in VASP, lined up by the atoms' potentials in each slab's middle, and followed to the interface along any field there.", "check_against_measurements": {"summary": "The valence offsets were compared with published measurements on 103 pairs, whatever face was measured, and the conduction offsets on 40, many of them derived from measured gaps. They were 0.91 and 0.93 eV off (root mean square). Half of the valence offsets were within 0.38 eV, but 19 missed by over 1 eV, and the worst by 3.9 eV. Sorted afterwards, those with a face that is said to be made neutral by a partly filled plane, or with a warning of a field, did no better than predicting no change, and those with a gap of over 6 eV were about 1.2 eV off. The work and the dipole are unchecked. About a fifth of the library was added after this comparison: most of its magnets, ordered alloys and semimetals, every crystal of over 24 atoms, and those with Pr, Nd or a noble gas.", "properties": {"valence offset": {"bar": "missed, with a mean error in a change of 0.92 eV, against a bar of 0.35 and 1.76 for predicting no change", "least_change_taken_as_resolved": "0.95 eV"}, "conduction offset": {"bar": "missed, with a mean error in a change of 0.70 eV, against a bar of 0.35 and 1.42 for predicting no change", "least_change_taken_as_resolved": "0.95 eV"}}}, "warnings": ["Nothing tests how far the two crystals would react in time, or whether this interface could be grown. Other faces, endings or oxygen contents can give very different values."], "caution": "Some of these results are doubtful; see the notes after them.", "substrate": {"formula": "IrAs3", "space_group": "Im-3", "lattice_lengths_A": [8.492, 8.492, 8.492], "face": "(110)", "cells_in_the_ending": 1, "outer_planes_before_relaxing": "Ir, As₂ at 0.9 Å, As at 1.2 Å, As₂ at 2.1 Å (the cut goes through a plane of Ir₂, and leaves it partly filled, with Ir)", "on_the_relaxed_bare_face": "each element's outermost atom lies at a depth of 0.0 Å for Ir and 0.5 Å for As", "hse06_gap_eV": 0.73, "r2scan_rvv10_gap_without_spin_orbit_coupling_eV": 0.4, "spin_orbit_coupling_included": true, "bare_ionisation_energy_eV": 4.09, "bare_electron_affinity_eV": 3.36}, "film": {"formula": "Cu2O", "space_group": "Pn-3m", "lattice_lengths_A": [4.24, 4.24, 4.24], "face": "(110)", "cells_in_the_ending": 1, "outer_planes_before_relaxing": "Cu, Cu₂O₂ at 1.5 Å, Cu₂ at 3.0 Å (the cut goes through a plane of Cu₂, and leaves it partly filled, with Cu)", "on_the_relaxed_bare_face": "each element's outermost atom lies at a depth of 0.0 Å for Cu and 0.1 Å for O", "note": "The lattice lengths are the unstrained crystal's, and the bare levels the strained film's.", "hse06_gap_eV": 1.95, "r2scan_rvv10_gap_without_spin_orbit_coupling_eV": 0.79, "spin_orbit_coupling_included": true, "bare_ionisation_energy_eV": 5.48, "bare_electron_affinity_eV": 3.53}, "fit": "2 cells of Cu₂O(110) on 1 of IrAs₃(110), with [1-1-1] along [1-1-1], in 51.0 Å² and 160 atoms; the film is strained by +0.1% and +0.1% in the plane and −0.2% along its normal", "values": {"valence_offset_eV": -1.27, "conduction_offset_eV": -0.05, "work_of_separation_J_per_m2": 1.71, "shortest_distance_across_A": 2.21, "interface_dipole_eV": 0.12, "alignment": "between types I and II, as the two conduction edges are nearly level"}, "standard_errors": {}, "definitions": {"valence_offset_eV": "The film's valence edge less the substrate's.", "conduction_offset_eV": "The film's conduction edge less the substrate's.", "work_of_separation_J_per_m2": "The energy to part the interface into two relaxed slabs, with the film still strained.", "shortest_distance_across_A": "The shortest distance between an atom of the substrate and one of the film.", "interface_dipole_eV": "How far joining raises the film's levels against the substrate's, from where a common vacuum level puts them."}, "search": ["the learned potential PET-MAD, with D3's dispersion, relaxed 32 placings of 2 pairs of endings, and has a work of separation of 1.84 J/m² for this one", "IrAs₃ ends, before relaxing and in one cell of its face, in Ir, As₂ at 0.9 Å, As at 1.2 Å, As₂ at 2.1 Å (the cut goes through a plane of Ir₂, and leaves it partly filled, with Ir)", "Cu₂O ends, before relaxing and in one cell of its face, in Cu, Cu₂O₂ at 1.5 Å, Cu₂ at 3.0 Å (the cut goes through a plane of Cu₂, and leaves it partly filled, with Cu)"], "other_endings": ["in the same DFT with IrAs₃ ending in IrAs, As₂ at 0.9 Å, As at 1.8 Å, As₂ at 2.1 Å (the cut goes through a plane of Ir₂As₂, and leaves it partly filled, with IrAs), which ranks 0.30 J/m² behind: valence offset −1.41 eV, conduction offset −0.18 eV, dipole −0.31 eV and work of separation 1.58 J/m², with a bare ionisation energy of 4.39 eV for IrAs₃ and O–Ir nearest across (its joined cell's furthest atom, of As, moved 1.14 Å; less sure, for charge in r²SCAN's own bands, states deep in a bare slab's gap and a rearranged bare slab)"], "bonding": "shortest distance across 2.21 Å (O–Ir, the film's atom first); contacts within 1.17 times their covalent radii and 0.7 Å of both atoms' shortest: O–Ir 2.0 per nm² at 2.21 Å, Cu–As 11.8 per nm² at 2.24–2.92 Å, Cu–Ir 3.9 per nm² at 2.63–2.66 Å", "structure": {"cell_A": [[7.355, 0.0, 0.0], [-2.452, 6.934, 0.0], [0.0, 0.0, 60.48]], "symbols": "Ir As As As As As As Ir Ir As As As As As As Ir Ir As As As As As As Ir Ir As As As As As As Ir Ir As As As As As As Ir Ir As As As As As As Ir Ir As As As As As As Ir Ir As As As As As As Ir Cu Cu Cu O O Cu Cu Cu Cu O O Cu Cu Cu Cu O O Cu Cu Cu Cu O O Cu Cu Cu Cu O O Cu Cu Cu Cu O O Cu Cu Cu Cu O O Cu Cu Cu Cu O O Cu Cu Cu Cu O O Cu Cu Cu Cu O O Cu Cu Cu Cu O O Cu Cu Cu Cu O O Cu Cu Cu Cu O O Cu Cu Cu Cu O O Cu Cu Cu Cu O O Cu Cu Cu Cu O O Cu", "substrate_atoms": 64, "positions_from_the_learned_potential_A": [[3.69, 0.1, 6.83], [2.46, 2.02, 7.34], [4.21, 3.75, 7.41], [0.09, 5.17, 7.66], [4.98, 0.22, 8.73], [6.2, 2.35, 8.66], [-1.4, 6.21, 9.4], [3.73, 5.16, 9.5], [1.21, 1.76, 9.47], [1.5, 4.18, 9.55], [4.82, 3.27, 10.51], [3.38, 1.27, 10.46], [0.05, 5.17, 11.28], [0.03, 1.56, 11.63], [3.46, 6.38, 11.64], [-1.23, 3.47, 12.52], [3.68, 0.0, 12.52], [4.87, 5.38, 13.39], [1.46, 0.55, 13.39], [4.87, 1.76, 13.73], [0.03, 3.67, 14.6], [1.46, 5.68, 14.6], [3.44, 2.76, 15.48], [1.23, 1.73, 15.52], [3.68, 5.2, 15.52], [6.36, 0.7, 15.56], [-0.03, 6.74, 16.43], [-1.46, 4.72, 16.43], [4.94, 1.71, 17.31], [2.49, 5.03, 17.65], [0.99, 2.91, 17.65], [3.68, 0.0, 18.52], [-1.23, 3.47, 18.52], [2.42, 1.91, 19.39], [3.91, 4.02, 19.39], [-0.03, 5.22, 19.74], [4.94, 0.2, 20.61], [6.36, 2.21, 20.61], [-1.46, 6.23, 21.48], [3.68, 5.2, 21.52], [1.23, 1.73, 21.52], [1.46, 4.17, 21.57], [4.87, 3.27, 22.44], [3.44, 1.25, 22.44], [0.03, 5.18, 23.31], [0.03, 1.56, 23.66], [3.44, 6.38, 23.66], [-1.23, 3.47, 24.53], [3.68, 0.0, 24.53], [4.87, 5.38, 25.39], [1.45, 0.55, 25.4], [4.86, 1.76, 25.73], [0.02, 3.66, 26.62], [1.44, 5.66, 26.6], [3.42, 2.79, 27.43], [1.22, 1.73, 27.53], [3.64, 5.21, 27.5], [6.34, 0.7, 27.56], [-0.04, 6.7, 28.41], [-1.47, 4.69, 28.45], [4.87, 1.75, 29.26], [2.46, 4.99, 29.64], [1.03, 2.95, 29.68], [6.16, 3.37, 30.39], [-0.67, 1.96, 53.65], [4.64, 6.71, 52.84], [4.49, 1.6, 52.83], [0.36, 3.4, 53.0], [3.99, 3.33, 52.96], [4.63, 4.23, 51.52], [-0.14, 2.67, 51.34], [4.65, 1.64, 49.98], [4.63, 6.85, 49.98], [5.27, 5.13, 50.03], [6.5, 1.67, 49.96], [-0.22, 2.56, 48.51], [4.68, 4.29, 48.51], [4.68, 6.89, 47.01], [4.68, 1.69, 47.01], [0.39, 3.43, 47.01], [4.07, 3.42, 47.01], [4.68, 4.29, 45.52], [-0.22, 2.56, 45.52], [4.68, 1.69, 44.02], [4.68, 6.89, 44.02], [5.3, 5.16, 44.02], [6.52, 1.69, 44.02], [-0.22, 2.56, 42.52], [4.68, 4.29, 42.52], [4.68, 6.89, 41.03], [4.68, 1.69, 41.03], [0.39, 3.43, 41.03], [4.07, 3.42, 41.03], [4.68, 4.29, 39.53], [-0.22, 2.56, 39.53], [4.68, 1.69, 38.04], [4.68, 6.89, 38.04], [5.3, 5.16, 38.04], [6.52, 1.69, 38.04], [-0.22, 2.56, 36.54], [4.68, 4.29, 36.54], [7.1, 0.01, 35.06], [4.66, 1.66, 34.99], [0.43, 3.47, 35.11], [4.09, 3.4, 35.06], [4.77, 4.51, 33.75], [-0.29, 2.69, 33.61], [4.56, 1.68, 32.18], [7.12, 0.34, 32.3], [5.34, 5.56, 32.34], [6.37, 2.01, 32.08], [1.2, 6.87, 30.43], [1.78, 5.42, 53.65], [2.19, 3.24, 52.84], [-0.41, 5.07, 52.83], [2.81, 6.86, 53.0], [-0.92, 6.8, 52.96], [2.18, 0.76, 51.52], [2.31, 6.14, 51.34], [-0.25, 5.1, 49.98], [2.18, 3.39, 49.98], [2.81, 1.66, 50.03], [1.59, 5.13, 49.96], [2.23, 6.02, 48.51], [2.23, 0.82, 48.51], [2.23, 3.42, 47.01], [-0.22, 5.16, 47.01], [2.84, 6.9, 47.01], [-0.84, 6.89, 47.01], [2.23, 0.82, 45.52], [2.23, 6.02, 45.52], [-0.22, 5.15, 44.02], [2.23, 3.43, 44.02], [2.84, 1.7, 44.02], [1.62, 5.16, 44.02], [2.23, 6.02, 42.52], [2.23, 0.82, 42.52], [2.23, 3.42, 41.03], [-0.22, 5.16, 41.03], [2.84, 6.9, 41.03], [-0.84, 6.89, 41.03], [2.23, 0.82, 39.53], [2.23, 6.02, 39.53], [-0.22, 5.15, 38.04], [2.23, 3.43, 38.04], [2.84, 1.7, 38.04], [1.62, 5.16, 38.04], [2.23, 6.02, 36.54], [2.23, 0.82, 36.54], [2.26, 3.41, 35.12], [-0.23, 5.19, 35.13], [2.81, 6.86, 35.0], [-0.86, 6.93, 35.05], [2.27, 0.64, 33.46], [2.17, 5.74, 33.67], [-0.23, 5.08, 32.25], [2.13, 2.91, 31.91], [2.83, 1.16, 31.81], [1.51, 4.6, 32.42], [4.04, 4.74, 31.24]], "relaxed_positions_A": [[3.69, 0.1, 6.83], [2.46, 2.02, 7.34], [4.21, 3.75, 7.41], [0.09, 5.17, 7.66], [4.98, 0.22, 8.73], [6.2, 2.35, 8.66], [-1.4, 6.21, 9.4], [3.73, 5.16, 9.5], [1.21, 1.76, 9.47], [1.5, 4.18, 9.55], [4.82, 3.27, 10.51], [3.38, 1.27, 10.46], [0.05, 5.17, 11.28], [0.03, 1.56, 11.63], [3.46, 6.38, 11.64], [-1.23, 3.47, 12.52], [3.68, 0.0, 12.52], [4.87, 5.38, 13.39], [1.46, 0.55, 13.39], [4.87, 1.76, 13.73], [0.03, 3.67, 14.6], [1.46, 5.68, 14.6], [3.44, 2.76, 15.48], [1.23, 1.73, 15.52], [3.68, 5.2, 15.52], [6.36, 0.7, 15.56], [-0.03, 6.74, 16.43], [-1.46, 4.72, 16.43], [4.94, 1.71, 17.31], [2.49, 5.03, 17.65], [0.99, 2.91, 17.65], [3.68, 0.0, 18.52], [-1.23, 3.47, 18.52], [2.42, 1.91, 19.39], [3.91, 4.02, 19.39], [-0.03, 5.22, 19.74], [4.94, 0.2, 20.61], [6.36, 2.21, 20.61], [-1.46, 6.23, 21.48], [3.68, 5.2, 21.52], [1.23, 1.73, 21.52], [1.46, 4.17, 21.57], [4.87, 3.27, 22.44], [3.44, 1.25, 22.44], [0.03, 5.18, 23.31], [0.03, 1.56, 23.66], [3.44, 6.38, 23.66], [-1.23, 3.47, 24.53], [3.68, 0.0, 24.53], [4.87, 5.38, 25.39], [1.45, 0.55, 25.41], [4.87, 1.76, 25.74], [0.02, 3.65, 26.64], [1.45, 5.66, 26.6], [3.44, 2.78, 27.47], [1.23, 1.72, 27.57], [3.66, 5.21, 27.5], [6.33, 0.72, 27.6], [-0.03, 6.69, 28.4], [-1.48, 4.71, 28.45], [4.87, 1.78, 29.31], [2.5, 4.99, 29.68], [1.03, 2.95, 29.68], [6.18, 3.43, 30.41], [-0.68, 1.92, 53.7], [4.64, 6.67, 52.88], [4.49, 1.57, 52.88], [0.35, 3.36, 53.04], [3.98, 3.29, 53.01], [4.63, 4.19, 51.57], [-0.14, 2.64, 51.38], [4.65, 1.6, 50.03], [4.63, 6.82, 50.03], [5.26, 5.09, 50.07], [6.49, 1.63, 50.0], [-0.22, 2.52, 48.55], [4.68, 4.26, 48.55], [4.68, 6.85, 47.06], [4.68, 1.66, 47.06], [0.39, 3.39, 47.06], [4.06, 3.39, 47.06], [4.68, 4.25, 45.56], [-0.22, 2.52, 45.56], [4.68, 1.65, 44.06], [4.68, 6.86, 44.07], [5.29, 5.13, 44.06], [6.51, 1.65, 44.07], [-0.22, 2.52, 42.57], [4.68, 4.26, 42.57], [4.68, 6.85, 41.07], [4.68, 1.66, 41.07], [0.39, 3.39, 41.07], [4.06, 3.39, 41.07], [4.68, 4.25, 39.58], [-0.22, 2.52, 39.58], [4.68, 1.65, 38.08], [4.68, 6.86, 38.08], [5.29, 5.13, 38.08], [6.51, 1.65, 38.08], [-0.22, 2.52, 36.58], [4.68, 4.26, 36.58], [7.08, -0.02, 35.1], [4.67, 1.6, 35.0], [0.45, 3.46, 35.19], [4.12, 3.35, 35.08], [4.76, 4.49, 33.78], [-0.28, 2.7, 33.68], [4.58, 1.65, 32.21], [7.09, 0.36, 32.29], [5.35, 5.6, 32.41], [6.36, 2.06, 32.13], [1.22, 6.87, 30.41], [1.77, 5.39, 53.7], [2.19, 3.2, 52.88], [-0.42, 5.04, 52.88], [2.8, 6.83, 53.04], [-0.92, 6.76, 53.01], [2.18, 0.73, 51.57], [2.31, 6.1, 51.38], [-0.25, 5.07, 50.03], [2.17, 3.35, 50.03], [2.81, 1.62, 50.07], [1.59, 5.1, 50.0], [2.23, 5.99, 48.55], [2.23, 0.79, 48.55], [2.23, 3.39, 47.06], [-0.22, 5.12, 47.06], [2.84, 6.86, 47.06], [-0.84, 6.85, 47.06], [2.23, 0.79, 45.56], [2.23, 5.99, 45.56], [-0.23, 5.12, 44.06], [2.23, 3.39, 44.07], [2.84, 1.66, 44.06], [1.61, 5.12, 44.07], [2.23, 5.99, 42.57], [2.23, 0.79, 42.57], [2.23, 3.39, 41.07], [-0.22, 5.12, 41.07], [2.84, 6.86, 41.07], [-0.84, 6.85, 41.07], [2.23, 0.79, 39.58], [2.23, 5.99, 39.58], [-0.23, 5.12, 38.08], [2.23, 3.39, 38.08], [2.84, 1.66, 38.08], [1.61, 5.12, 38.08], [2.23, 5.99, 36.58], [2.23, 0.79, 36.58], [2.28, 3.38, 35.17], [-0.23, 5.18, 35.19], [2.79, 6.79, 35.01], [-0.88, 6.91, 35.09], [2.26, 0.61, 33.5], [2.15, 5.66, 33.68], [-0.24, 5.09, 32.27], [2.1, 2.84, 31.93], [2.85, 1.13, 31.85], [1.45, 4.5, 32.45], [4.09, 4.8, 31.25]], "largest_force_eV_per_A": 0.026}, "notes_on_the_results": {"warnings": ["Alone, the slab of IrAs₃ has states deep in its gap, as a face that isn't fully reconstructed does. Its bare levels, the dipole and the work may therefore be far from a real surface's, and so may the line-up where the crystals hardly bond.", "Cu₂O's bare levels, and so the dipole, are those of its partly filled plane, and may be far from a real surface's. So may the line-up, where the crystals hardly bond.", "The joined cell has rearranged, moving an atom of Cu in Cu₂O by 1.7 Å, and another search could end elsewhere.", "Alone, the slab of Cu₂O has rearranged, moving an atom of Cu by 2.0 Å. Its bare levels are that slab's, and the work is measured against it."]}, "run_times": ["structure search with the learned potential PET-MAD and D3 (160 atoms): 338 s on 16 vCPUs (Intel Xeon).", "r²SCAN+rVV10 potentials and edges of a bulk crystal in our DFT code, 2 runs (6 to 16 atoms): 6 to 7 s each on 16 vCPUs (AMD EPYC).", "HSE06 band edges of a bulk crystal in our DFT code, 2 runs (6 to 16 atoms): 9 to 31 s each on 16 vCPUs (AMD EPYC).", "r²SCAN+rVV10 relaxation of a slab in our DFT code, 5 runs (64 to 160 atoms): 64 to 802 s each on 16 vCPUs (AMD EPYC, Intel Xeon).", "r²SCAN+rVV10 single point of a slab in our DFT code, 5 runs (64 to 160 atoms): 64 to 1,221 s each on 16 vCPUs (AMD EPYC, Intel Xeon)."]}